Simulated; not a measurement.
{"material": "Fd-3m LiGa(111) on I4/mmm OsAl₂(001)", "family": "metals on semiconductors and insulators", "design": {"substrate": "OsAl2", "film": "LiGa", "fit": 1}, "method": "One abrupt interface between two stoichiometric slabs in vacuum, at 0 K, with the film strained to the substrate. Indices are on the axes of each space group's standard setting. Each crystal was relaxed beforehand in r²SCAN+rVV10 in VASP. The learned potential PET-MAD ranked its faces and endings, and with D3 chose the arrangement, and but for magnetic metals and some other magnets set the film's thinning and inner displacements and each slab's far face, which DFT holds as they are. r²SCAN+rVV10 in our DFT code (PAW, 480 eV, dipole correction) relaxed up to 6 Å on each side of the interface, and the same atoms of each slab alone, for up to three pairs of endings. The values are those of the pair with the highest work of separation less the cost of its two cuts, which is the potential's less what the bare slabs gain in DFT. Band edges are those of the unstrained bulk crystals in HSE06, plus any spin–orbit shift from r²SCAN in VASP, lined up by the atoms' potentials in each slab's middle, and followed to the interface along any field there.", "check_against_measurements": {"summary": "The barriers were compared with published measurements on 249 pairs, whatever face was measured and with a pair's two barriers related by its measured gap, and were 0.45 eV off for electrons and 0.53 for holes (root mean square), with the largest misses on wide gaps. Their differences between two substrates under one metal beat predicting none, though for electrons only narrowly without the gaps of over 5 eV, but those between two metals on one substrate didn't: they were 0.44 eV off against 0.38, though 70% of those measured at 0.2 eV or more had the right sign. The works were compared with those of 62 pairs, mostly from liquid drops on ceramics or glass and then raised by 28% (the median by which the solid metals' calculated surface energies exceed their liquids' measured surface tensions), and were 0.76 J/m² too high on average, most of all on nitrides, SiC and diamond, and their differences were worse than predicting none (1.04 against 0.54 J/m²). The dipole is unchecked. Where two metals' barriers were calculated to differ by 0.65 eV or more, the measured difference was typically a third of that, so a ranking of metals is the calculation's, and may not hold in real contacts. The 25 electron barriers that were calculated at 0.6 eV or less, with 1.5 eV or more for holes, were 0.5 eV too low on average. About a fifth of the library was added after this comparison: most of its magnets, ordered alloys and semimetals, every crystal of over 24 atoms, and those with Pr, Nd or a noble gas. Eleven electron barriers with those metals, seven of them Cr's, were then 0.77 eV off, or 0.43 without Cr on BN, which was 2.2 eV too low. Three more were stopped unfinished.", "properties": {"electron barrier": {"bar": "missed, with an error in a change of substrate of 0.63 eV, against a bar of 0.40 and 1.31 for predicting no change", "least_change_taken_as_resolved": "0.65 eV"}, "hole barrier": {"bar": "missed, with an error in a change of substrate of 0.80 eV, against a bar of 0.40 and 1.71 for predicting no change", "least_change_taken_as_resolved": "0.8 eV"}}, "failed": {"a barrier's change between two metals on one substrate": "an error of 0.44 eV, against a bar of 0.40 and 0.38 for predicting no change", "work of separation": "an error in a change of 1.04 J/m², against a bar of 0.45 and 0.54 for predicting no change"}}, "known_limit": "Against measurements of liquid metals on crystals with a gap, this method's works of separation did worse than predicting no change. They are those of ideal, clean faces, and can be many times the measured ones, above all on diamond, SiC and nitrides. Our DFT code often warns that a k-mesh, which is shifted off Γ, lacks the crystal's symmetry. For 107 bulk crystals with that warning, the HSE06 gaps were within 0.1 eV of VASP's. Its effect on the slabs is untested.", "warnings": ["Nothing tests how far the two crystals would react in time, or whether this interface could be grown. Other faces, endings or oxygen contents can give very different values."], "caution": "Some of these results are doubtful; see the notes after them.", "substrate": {"formula": "OsAl2", "space_group": "I4/mmm", "lattice_lengths_A": [3.149, 3.149, 8.285], "face": "(001)", "cells_in_the_ending": 1, "outer_planes_before_relaxing": "Al, Os at 1.3 Å, Al at 2.7 Å", "on_the_relaxed_bare_face": "each element's outermost atom lies at a depth of 0.0 Å for Al and 1.4 Å for Os", "hse06_gap_eV": 1.03, "r2scan_rvv10_gap_without_spin_orbit_coupling_eV": 0.5, "spin_orbit_coupling_included": true, "bare_ionisation_energy_eV": 3.95, "bare_electron_affinity_eV": 2.91}, "film": {"formula": "LiGa", "space_group": "Fd-3m", "lattice_lengths_A": [6.139, 6.139, 6.139], "face": "(111)", "cells_in_the_ending": 1, "outer_planes_before_relaxing": "Li, Ga at 0.9 Å, Ga at 1.8 Å, Li at 2.7 Å", "on_the_relaxed_bare_face": "each element's outermost atom lies at a depth of 0.0 Å for Li and 1.1 Å for Ga", "note": "The lattice lengths are the unstrained crystal's, and the bare levels the strained film's.", "bare_work_function_eV": 3.15}, "fit": "3 cells of LiGa(111) on 5 of OsAl₂(001), with [10-1] along [1-10], in 49.6 Å² and 138 atoms; the film is strained by +2.6% and −1.3% in the plane and +0.1% along its normal", "values": {"electron_barrier_eV": 0.4, "hole_barrier_eV": 0.63, "work_of_separation_J_per_m2": 1.82, "shortest_distance_across_A": 2.65, "interface_dipole_eV": -0.17}, "standard_errors": {}, "definitions": {"electron_barrier_eV": "The substrate's conduction edge less the Fermi level.", "hole_barrier_eV": "The Fermi level less the substrate's valence edge.", "work_of_separation_J_per_m2": "The energy to part the interface into two relaxed slabs, with the film still strained.", "shortest_distance_across_A": "The shortest distance between an atom of the substrate and one of the film.", "interface_dipole_eV": "How far joining raises the film's levels against the substrate's, from where a common vacuum level puts them."}, "search": ["the learned potential PET-MAD, with D3's dispersion, relaxed 32 placings, and has a work of separation of 1.89 J/m² for this one", "OsAl₂ ends, before relaxing and in one cell of its face, in Al, Os at 1.3 Å, Al at 2.7 Å", "LiGa ends, before relaxing and in one cell of its face, in Li, Ga at 0.9 Å, Ga at 1.8 Å, Li at 2.7 Å"], "other_endings": [], "bonding": "shortest distance across 2.65 Å (Li–Al, the film's atom first); contacts within 1.17 times their covalent radii and 0.7 Å of both atoms' shortest: Li–Al 22.2 per nm² at 2.65–2.85 Å, Ga–Al 6.1 per nm² at 2.68–2.84 Å, Li–Os 6.1 per nm² at 2.86–3.09 Å", "structure": {"cell_A": [[3.149, 3.149, 0.0], [-9.447, 6.298, 0.0], [0.0, 0.0, 51.84]], "symbols": "Al Os Al Al Os Al Al Os Al Al Os Al Al Os Al Al Os Al Al Os Al Al Os Al Al Os Al Al Os Al Al Os Al Al Os Al Al Os Al Al Os Al Al Os Al Al Os Al Al Os Al Al Os Al Al Os Al Al Os Al Al Os Al Al Os Al Al Os Al Al Os Al Al Os Al Al Os Al Al Os Al Al Os Al Al Os Al Al Os Al Li Ga Ga Li Li Ga Ga Li Li Ga Ga Li Li Ga Ga Li Li Ga Ga Li Li Ga Ga Li Li Ga Ga Li Li Ga Ga Li Li Ga Ga Li Li Ga Ga Li Li Ga Ga Li Li Ga Ga Li", "substrate_atoms": 90, "positions_from_the_learned_potential_A": [[-6.29, 6.3, 6.7], [-4.72, 7.87, 8.01], [-6.29, 6.3, 9.34], [-4.72, 7.87, 10.81], [-6.3, 6.3, 12.12], [-4.72, 7.87, 13.46], [-6.3, 6.3, 14.93], [-4.72, 7.87, 16.26], [-6.3, 6.3, 17.6], [-4.72, 7.87, 19.07], [-6.3, 6.3, 20.4], [-4.72, 7.87, 21.74], [-6.3, 6.3, 23.21], [-4.72, 7.87, 24.55], [-6.31, 6.31, 25.87], [-4.74, 7.89, 27.36], [-6.29, 6.29, 28.64], [-4.61, 7.76, 30.01], [-3.14, 3.15, 6.7], [-1.57, 4.72, 8.01], [-3.15, 3.15, 9.34], [-1.57, 4.72, 10.81], [-3.15, 3.15, 12.12], [-1.57, 4.72, 13.46], [-3.15, 3.15, 14.93], [-1.57, 4.72, 16.26], [-3.15, 3.15, 17.6], [-1.57, 4.72, 19.07], [-3.15, 3.15, 20.4], [-1.57, 4.72, 21.74], [-3.15, 3.15, 23.21], [-1.57, 4.72, 24.55], [-3.14, 3.14, 25.86], [-1.56, 4.71, 27.33], [-3.16, 3.15, 28.63], [-1.65, 4.8, 30.01], [-3.14, 6.3, 6.7], [-4.72, 4.72, 8.01], [-3.15, 6.3, 9.34], [-4.72, 4.72, 10.81], [-3.15, 6.3, 12.12], [-4.72, 4.72, 13.46], [-3.15, 6.3, 14.93], [-4.72, 4.72, 16.26], [-3.15, 6.3, 17.6], [-4.72, 4.72, 19.07], [-3.15, 6.3, 20.4], [-4.72, 4.72, 21.74], [-3.15, 6.3, 23.21], [-4.72, 4.72, 24.55], [-3.15, 6.3, 25.86], [-4.73, 4.73, 27.32], [-3.13, 6.27, 28.55], [-4.72, 4.72, 29.98], [-9.44, 6.3, 6.7], [-7.87, 7.87, 8.01], [-9.44, 6.3, 9.34], [-7.87, 7.87, 10.81], [0.0, 0.0, 12.12], [1.57, 1.57, 13.46], [0.0, 0.0, 14.93], [1.57, 1.57, 16.26], [0.0, 0.0, 17.6], [1.57, 1.57, 19.07], [0.0, 0.0, 20.4], [1.57, 1.57, 21.74], [0.0, 0.0, 23.21], [1.57, 1.57, 24.55], [-0.0, 0.0, 25.87], [1.56, 1.58, 27.4], [-6.3, 9.44, 28.7], [1.52, 1.63, 30.07], [0.01, 3.15, 6.7], [-1.57, 1.57, 8.01], [0.0, 3.15, 9.34], [-1.57, 1.58, 10.81], [0.0, 3.15, 12.12], [-1.57, 1.57, 13.46], [0.0, 3.15, 14.93], [-1.57, 1.57, 16.26], [0.0, 3.15, 17.6], [-1.57, 1.57, 19.07], [0.0, 3.15, 20.4], [-1.57, 1.57, 21.74], [0.0, 3.15, 23.21], [-1.57, 1.57, 24.55], [0.0, 3.14, 25.86], [-1.57, 1.56, 27.37], [-0.03, 3.18, 28.68], [-1.59, 1.59, 30.02], [-5.46, 8.59, 45.14], [-6.18, 6.16, 44.11], [-3.73, 6.87, 43.39], [-5.5, 8.64, 42.41], [-6.23, 6.21, 41.46], [-3.8, 6.94, 40.59], [-5.55, 8.7, 39.7], [-6.26, 6.25, 38.82], [-3.81, 6.95, 37.93], [-5.56, 8.7, 37.04], [-6.25, 6.25, 36.3], [-3.72, 6.87, 35.11], [-5.7, 8.86, 34.33], [-6.35, 6.36, 33.85], [-4.11, 7.27, 32.56], [-6.35, 6.35, 31.44], [-4.41, 4.39, 45.14], [-1.98, 5.11, 44.11], [-2.68, 2.67, 43.39], [-4.45, 4.44, 42.41], [-2.03, 5.16, 41.46], [-2.75, 2.74, 40.59], [-4.5, 4.5, 39.7], [-2.06, 5.2, 38.82], [-2.76, 2.75, 37.93], [-4.51, 4.5, 37.04], [-2.03, 5.17, 36.15], [-3.1, 3.1, 34.77], [-4.69, 4.69, 32.94], [-2.17, 5.33, 32.94], [-2.98, 2.99, 31.91], [-0.19, 3.34, 31.73], [-0.21, 3.34, 45.14], [-0.93, 0.91, 44.11], [1.52, 1.62, 43.39], [-0.25, 3.39, 42.41], [-0.98, 0.96, 41.46], [1.45, 1.69, 40.59], [-0.31, 3.45, 39.7], [-1.01, 1.0, 38.82], [1.44, 1.7, 37.93], [-0.31, 3.46, 37.04], [-1.1, 1.1, 36.1], [1.44, 1.72, 35.41], [-0.37, 3.52, 34.46], [-1.2, 1.19, 33.34], [1.42, 1.73, 32.8], [-6.13, 9.27, 31.57]], "relaxed_positions_A": [[-6.29, 6.3, 6.7], [-4.72, 7.87, 8.01], [-6.29, 6.3, 9.34], [-4.72, 7.87, 10.81], [-6.3, 6.3, 12.12], [-4.72, 7.87, 13.46], [-6.3, 6.3, 14.93], [-4.72, 7.87, 16.26], [-6.3, 6.3, 17.6], [-4.72, 7.87, 19.07], [-6.3, 6.3, 20.4], [-4.72, 7.87, 21.74], [-6.3, 6.3, 23.21], [-4.72, 7.87, 24.55], [-6.32, 6.32, 25.9], [-4.74, 7.89, 27.38], [-6.29, 6.29, 28.67], [-4.6, 7.75, 30.06], [-3.14, 3.15, 6.7], [-1.57, 4.72, 8.01], [-3.15, 3.15, 9.34], [-1.57, 4.72, 10.81], [-3.15, 3.15, 12.12], [-1.57, 4.72, 13.46], [-3.15, 3.15, 14.93], [-1.57, 4.72, 16.26], [-3.15, 3.15, 17.6], [-1.57, 4.72, 19.07], [-3.15, 3.15, 20.4], [-1.57, 4.72, 21.74], [-3.15, 3.15, 23.21], [-1.57, 4.72, 24.55], [-3.14, 3.14, 25.89], [-1.56, 4.71, 27.33], [-3.17, 3.18, 28.55], [-1.63, 4.78, 30.06], [-3.14, 6.3, 6.7], [-4.72, 4.72, 8.01], [-3.15, 6.3, 9.34], [-4.72, 4.72, 10.81], [-3.15, 6.3, 12.12], [-4.72, 4.72, 13.46], [-3.15, 6.3, 14.93], [-4.72, 4.72, 16.26], [-3.15, 6.3, 17.6], [-4.72, 4.72, 19.07], [-3.15, 6.3, 20.4], [-4.72, 4.72, 21.74], [-3.15, 6.3, 23.21], [-4.72, 4.72, 24.55], [-3.16, 6.31, 25.88], [-4.75, 4.75, 27.31], [-3.13, 6.28, 28.55], [-4.7, 4.71, 29.98], [-9.44, 6.3, 6.7], [-7.87, 7.87, 8.01], [-9.44, 6.3, 9.34], [-7.87, 7.87, 10.81], [0.0, 0.0, 12.12], [1.57, 1.57, 13.46], [0.0, 0.0, 14.93], [1.57, 1.57, 16.26], [0.0, 0.0, 17.6], [1.57, 1.57, 19.07], [0.0, 0.0, 20.4], [1.57, 1.57, 21.74], [0.0, 0.0, 23.21], [1.57, 1.57, 24.55], [-0.0, 0.0, 25.91], [1.56, 1.59, 27.44], [-6.3, 9.45, 28.73], [1.51, 1.64, 30.14], [0.01, 3.15, 6.7], [-1.57, 1.57, 8.01], [0.0, 3.15, 9.34], [-1.57, 1.58, 10.81], [0.0, 3.15, 12.12], [-1.57, 1.57, 13.46], [0.0, 3.15, 14.93], [-1.57, 1.57, 16.26], [0.0, 3.15, 17.6], [-1.57, 1.57, 19.07], [0.0, 3.15, 20.4], [-1.57, 1.57, 21.74], [0.0, 3.15, 23.21], [-1.57, 1.57, 24.55], [0.01, 3.14, 25.9], [-1.56, 1.56, 27.4], [-0.04, 3.19, 28.7], [-1.66, 1.66, 30.08], [-5.42, 8.55, 45.38], [-6.14, 6.12, 44.35], [-3.69, 6.82, 43.64], [-5.46, 8.59, 42.66], [-6.19, 6.17, 41.7], [-3.76, 6.89, 40.83], [-5.51, 8.65, 39.94], [-6.21, 6.21, 39.06], [-3.77, 6.91, 38.17], [-5.52, 8.66, 37.29], [-6.21, 6.2, 36.49], [-3.64, 6.78, 35.22], [-5.59, 8.75, 34.53], [-6.26, 6.27, 33.99], [-4.04, 7.18, 32.62], [-6.34, 6.33, 31.53], [-4.37, 4.35, 45.38], [-1.94, 5.07, 44.35], [-2.64, 2.62, 43.64], [-4.41, 4.39, 42.66], [-1.99, 5.12, 41.7], [-2.71, 2.69, 40.83], [-4.46, 4.45, 39.94], [-2.02, 5.16, 39.06], [-2.72, 2.71, 38.17], [-4.47, 4.46, 37.29], [-2.0, 5.14, 36.45], [-3.1, 3.09, 35.04], [-4.59, 4.58, 32.98], [-2.07, 5.21, 32.99], [-2.71, 2.7, 32.35], [-0.13, 3.27, 31.79], [-0.17, 3.3, 45.38], [-0.89, 0.87, 44.35], [1.56, 1.57, 43.64], [-0.21, 3.34, 42.66], [-0.94, 0.92, 41.7], [1.49, 1.64, 40.83], [-0.26, 3.4, 39.94], [-0.97, 0.96, 39.06], [1.48, 1.66, 38.17], [-0.27, 3.41, 37.29], [-1.05, 1.04, 36.38], [1.45, 1.7, 35.57], [-0.4, 3.54, 34.58], [-1.08, 1.07, 33.71], [1.48, 1.68, 32.98], [-6.11, 9.26, 31.69]], "largest_force_eV_per_A": 0.049}, "notes_on_the_results": {"warnings": ["The slab of OsAl₂ carries a field, by which its levels are put 0.24 eV higher at the interface than in its middle. The values are less sure for that.", "Alone, the slab of OsAl₂ has states deep in its gap, as a face that isn't fully reconstructed does. Its bare levels, the dipole and the work may therefore be far from a real surface's, and so may the line-up where the crystals hardly bond.", "The joined cell has rearranged, moving an atom of Li in LiGa by 2.7 Å, and another search could end elsewhere."]}, "run_times": ["structure search with the learned potential PET-MAD and D3 (138 atoms): 168 s on 16 vCPUs (AMD EPYC).", "r²SCAN+rVV10 potentials and edges of a bulk crystal in our DFT code (3 atoms): 3 s on 16 vCPUs (AMD EPYC).", "HSE06 band edges of a bulk crystal in our DFT code (3 atoms): 5 s on 16 vCPUs (AMD EPYC).", "r²SCAN+rVV10 relaxation of a slab in our DFT code, 3 runs (48 to 138 atoms): 83 to 685 s each on 16 vCPUs (Intel Xeon).", "r²SCAN+rVV10 single point of a slab in our DFT code, 3 runs (48 to 138 atoms): 87 to 532 s each on 16 vCPUs (Intel Xeon)."]}